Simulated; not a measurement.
{"material": "amorphous Si₇₂Mg₁₄Ti₈Sc₆ oxynitride with 23% N", "family": "silicate, aluminate and oxynitride glasses", "design": {"Al": 0, "Mg": 14, "Sr": 0, "La": 0, "Y": 0, "Sc": 6, "Ta": 0, "Ti": 8, "nitrogen": 23}, "nominal_atomic_percent": {"Si": 27.26, "Mg": 5.3, "Ti": 3.03, "Sc": 2.27, "O": 47.85, "N": 14.29}, "method": "One small cell of this glass, which a learned potential quenched from the melt. r²SCAN in the DFT code relaxed the atoms without spin, in a cell whose volume the potential had set, and HSE06 was run on the result. A gap lies between a cell's highest filled and lowest empty levels at Γ, so tail and defect states count. The formation energy is from the elements' crystals and O₂ and N₂ molecules, with no correction. The quench is many orders of magnitude faster than any real melt's, and the glass has no hydrogen or pores, so a deposited film may be denser or lighter. This composition may crystallise, unmix or lose nitrogen when it is really melted.", "check_against_measurements": "None of these values has been checked against measurements.", "atoms_in_the_cell": {"Mg": 5, "N": 11, "O": 38, "Sc": 1, "Si": 22, "Ti": 2}, "shows_crystalline_order": false, "formation_energy_ev_per_atom": -2.474, "r2scan_gap_ev": 2.779, "hse06_gap_ev": 3.935, "relaxation": {"converged": true, "steps": 9, "energy_change_ev": -0.159, "largest_force_left_ev_per_angstrom": 0.028}, "structure_from_the_learned_potential": {"cubic_cell_side_angstrom": 10.102, "positions_angstrom": {"Mg": [[0.298, 2.528, 5.009], [6.945, 9.91, 7.897], [8.889, 7.968, 7.269], [3.076, 2.493, 5.8], [7.967, 3.487, 7.376]], "N": [[4.812, 8.259, 9.491], [4.286, 0.001, 1.684], [3.612, 7.41, 2.576], [5.077, 5.253, 3.453], [0.117, 5.656, 4.592], [5.343, 2.737, 0.355], [1.599, 9.447, 3.209], [8.095, 5.954, 3.209], [3.666, 9.555, 4.522], [0.341, 8.133, 8.575], [2.593, 10.049, 8.379]], "O": [[4.761, 3.046, 5.183], [1.969, 7.306, 0.453], [6.996, 1.907, 8.206], [7.445, 8.104, 8.531], [0.469, 1.618, 9.532], [8.234, 4.776, 8.871], [3.002, 7.777, 7.526], [9.666, 3.743, 0.967], [1.665, 1.197, 5.31], [6.59, 3.046, 3.262], [2.838, 1.852, 0.33], [5.074, 9.381, 6.944], [2.831, 6.23, 4.888], [6.431, 9.824, 4.664], [1.546, 5.493, 2.23], [8.075, 1.901, 0.486], [6.251, 0.252, 10.018], [1.231, 8.906, 6.062], [1.887, 3.699, 4.788], [8.323, 9.68, 6.415], [9.002, 9.628, 3.687], [5.307, 5.03, 8.745], [9.323, 3.388, 3.467], [5.204, 7.493, 4.869], [9.96, 8.754, 1.226], [6.314, 8.048, 1.544], [4.058, 2.674, 2.651], [0.804, 4.519, 9.097], [1.695, 5.108, 6.866], [7.826, 4.248, 5.38], [2.242, 2.637, 7.887], [3.707, 5.153, 0.791], [6.338, 5.343, 0.894], [8.239, 1.692, 4.944], [10.098, 1.196, 1.981], [9.619, 6.304, 0.496], [8.114, 6.759, 6.04], [9.929, 3.181, 6.905]], "Sc": [[6.382, 6.708, 9.214]], "Si": [[4.154, 1.777, 1.297], [2.754, 6.314, 1.479], [5.11, 9.077, 5.276], [8.025, 0.037, 4.917], [5.398, 9.146, 0.692], [1.089, 3.849, 7.665], [9.645, 2.067, 0.711], [1.619, 5.224, 5.237], [3.977, 8.896, 8.205], [5.079, 4.484, 0.133], [1.63, 8.688, 7.666], [8.534, 5.778, 4.916], [1.973, 9.793, 4.884], [9.509, 4.863, 9.815], [6.664, 1.842, 9.797], [5.043, 3.528, 3.695], [2.058, 1.435, 9.073], [3.301, 9.141, 2.82], [0.066, 9.74, 2.508], [0.414, 7.689, 0.093], [4.134, 6.547, 4.025], [7.89, 3.102, 4.178]], "Ti": [[9.913, 5.106, 2.735], [6.44, 6.332, 2.454]]}}, "structure_relaxed_by_dft": {"cubic_cell_side_angstrom": 10.102, "positions_angstrom": {"Mg": [[0.308, 2.525, 5.034], [6.943, 9.911, 7.904], [8.862, 7.979, 7.267], [3.073, 2.474, 5.785], [7.986, 3.467, 7.383]], "N": [[4.744, 8.347, 9.488], [4.279, 0.017, 1.711], [3.627, 7.414, 2.586], [5.1, 5.252, 3.462], [0.119, 5.651, 4.567], [5.34, 2.741, 0.351], [1.587, 9.439, 3.213], [8.112, 5.913, 3.2], [3.643, 9.538, 4.536], [0.337, 8.116, 8.575], [2.546, 10.061, 8.333]], "O": [[4.761, 3.032, 5.179], [1.971, 7.309, 0.473], [6.984, 1.894, 8.212], [7.411, 8.106, 8.515], [0.469, 1.631, 9.524], [8.291, 4.667, 8.903], [2.991, 7.799, 7.497], [9.73, 3.734, 0.988], [1.657, 1.173, 5.329], [6.587, 3.043, 3.259], [2.852, 1.835, 0.303], [5.063, 9.394, 6.931], [2.84, 6.224, 4.881], [6.422, 9.808, 4.646], [1.578, 5.479, 2.268], [8.085, 1.926, 0.484], [6.267, 0.264, 10.048], [1.182, 8.869, 6.05], [1.896, 3.686, 4.784], [8.318, 9.703, 6.417], [8.999, 9.606, 3.699], [5.355, 5.092, 8.785], [9.34, 3.364, 3.471], [5.223, 7.493, 4.859], [9.946, 8.732, 1.225], [6.297, 8.0, 1.429], [4.043, 2.684, 2.652], [0.859, 4.538, 9.102], [1.666, 5.148, 6.847], [7.838, 4.246, 5.37], [2.247, 2.659, 7.86], [3.738, 5.182, 0.8], [6.356, 5.3, 0.944], [8.226, 1.687, 4.925], [10.099, 1.164, 1.971], [9.631, 6.281, 0.499], [8.133, 6.791, 6.002], [9.939, 3.205, 6.905]], "Sc": [[6.299, 6.849, 9.353]], "Si": [[4.149, 1.792, 1.299], [2.757, 6.313, 1.488], [5.101, 9.077, 5.274], [8.011, 0.034, 4.915], [5.373, 9.179, 0.699], [1.093, 3.881, 7.66], [9.659, 2.079, 0.719], [1.639, 5.207, 5.222], [3.935, 8.932, 8.173], [5.093, 4.489, 0.133], [1.6, 8.677, 7.646], [8.531, 5.775, 4.905], [1.948, 9.767, 4.895], [9.556, 4.832, 9.825], [6.671, 1.845, 9.803], [5.047, 3.518, 3.702], [2.049, 1.455, 9.041], [3.292, 9.145, 2.84], [0.054, 9.713, 2.507], [0.416, 7.67, 0.093], [4.147, 6.547, 4.031], [7.895, 3.102, 4.163]], "Ti": [[9.923, 5.125, 2.755], [6.444, 6.303, 2.445]]}}, "run_times": ["a learned potential's quench at 7 K/ps in LAMMPS, 4 melts to a run, 4 runs (399 to 401 atoms): 4,587 to 5,388 s each on 4 vCPUs (AMD EPYC).", "a learned potential's quench of 6 small cells in LAMMPS (82 atoms): 259 s on 4 vCPUs (AMD EPYC).", "r²SCAN relaxation, 6 runs (79 to 84 atoms): 19 to 94 s each on 16 vCPUs (AMD EPYC, Intel Xeon).", "r²SCAN single point, 6 runs (79 to 84 atoms): 5 to 20 s each on 16 vCPUs (AMD EPYC, Intel Xeon).", "HSE06 single point, 6 runs (79 to 84 atoms): 12 to 35 s each on 16 vCPUs (AMD EPYC, Intel Xeon)."]}